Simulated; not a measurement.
{"film": "amorphous In–Zn oxide (In:Zn = 1:2)", "defect": "one added O", "series": "Added O atoms in amorphous In–Zn oxide (In:Zn = 1:2), from site to site", "method": "Plane-wave PAW DFT in our DFT code, at the one k-point (¼, ¼, ¼) and at the film's own fixed lattice. r²SCAN found the structures, with the middle of a smooth cutoff at 330 eV in the searches and then at 540 eV. HSE06, DD-PBE0 and HISS are single points at those structures, at 510 eV. DD-PBE0 has 1/ε∞ = 0.249 of exact exchange, by the film's calculated ε∞, and HISS is a double range-separated hybrid. An even number of electrons was relaxed without spin, and then tested for a lower magnetic state in r²SCAN, but in the hybrids only at a peroxide's saddles with a narrow gap. \"HSE06, relaxed\" is no single point, but has each structure converged again in HSE06. At each charge DFT relaxed starting structures about the site. Where a first round of those gave a form of the wanted sort, with an even number of electrons, a learned potential proposed more. The lowest form of that sort was taken, which needn't be the lowest in the cell. Where hops were searched, it then settled, step by step, into any lower minimum that it reaches with its charge kept, either over less than 0.2 eV or, if that minimum is no hop away, by a way no higher than its lowest hop. The film wasn't annealed about it. At −2 the added O is an oxide ion like the rest, and is taken to be the one that is left over when all O are matched to the perfect film's sites by the least movement. At 0 two O are bonded, as a peroxide. The first starts lay within about 3.5 Å of the chosen O, and were followed wherever they relaxed to. The charge −1, which has one hole within 4.2 Å of the added O, was searched from their forms. A single hole counts as trapped if two atoms have at least 0.45 of its spin in r²SCAN, by Hirshfeld's moments. r²SCAN tends to spread a hole, and to distort the film too little about it. It may find none where a hybrid would, and the hybrids' single points may bind one too weakly. That, or a missed form, would make the correlation energy U too low. So a hole was also relaxed in HSE06 directly, with the metals pushed back from one O near the defect, and the spin set there. It began from r²SCAN's lowest minimum, or from the form with no hole, and r²SCAN's starts may include its result. In \"HSE06, relaxed\", levels and comparisons between sites take the lower of the two forms, unless that hole went over 4.2 Å away. Where it's over 0.1 eV the lower, those comparisons leave out the other methods' values that involve this charge, as a film's means always do. They leave out those values in every method where HSE06's hole didn't stay at the defect, and r²SCAN's lies over 0.2 eV above one that spread or went elsewhere. A hop moves the defect by over 1.5 Å, or changes which anions are bonded to each other. It keeps its charge all the way, and in r²SCAN has a barrier back of at least 0.15 eV. Ways on which the charge leaves for a band weren't aimed at, and don't count. An oxide ion often moves by pushing on the next, so any O within 3 Å of it may make that move. But where the spare's own place moves no more than 1.5 Å, it's called a rearrangement, and isn't ranked among the ion's hops. A peroxide's paths were searched without spin, so a lower one on which its two holes part would be missed. A hop's barrier is r²SCAN's highest saddle over the start, with no zero-point energy or correction for images. Where it has several, those within 0.1 eV of that one were tested too, and some lower ones, as where its prefactor is large. So was every saddle at which a peroxide's bond is over 1.6 Å long, or shared with a third O, as the hybrids raise those. Its rate adds the waiting time over any of them that lengthens the wait by a quarter or more in some method. An untested one may still be the slowest. A rate is along that one way, and counts no time in any minimum but the start. A hop's end may fall further. A single hop may be undone, so these aren't the activation energies of diffusion. Climbing-image nudged elastic bands (NEBs) ran towards the likeliest neighbouring minima. A saddle was sought at each hump, and any that converged was relaxed down both sides, until saddles, or NEBs with no hump, joined the two ends, or a few rounds had run. The lowest hops found are given, with each sort of end in turn. Rates are from harmonic transition-state theory with quantum modes and no thermal expansion, times Skodje and Truhlar's tunnelling factor for a parabolic barrier. A prefactor is one saddle's rate divided by exp(−barrier/kT), so it includes the zero-point energy, which the barrier leaves out. Every method's rate has r²SCAN's prefactor, in which any other mode within 15 cm⁻¹ of zero counts as 15. The modes are the whole cell's, at the lower cutoff. Structures and charges are r²SCAN's. A way that was still unjoined after a few rounds of NEBs was dropped, unless those put it under every joined hop, in which case more were run. In, Ga and Zn count as bonded to O, F or N within 2.65, 2.35 and 2.5 Å, and to Cl within 0.35 more. Two anions are bonded within 2.1 Å, or 2.3 with Cl. A metal's count of O leaves out an added O₂. Its bond to O is broken or made if it passes that length by 0.15 Å on both sides.", "film's_making": "The film is modelled by 7 cubic, periodic and stoichiometric cells of 156 atoms, with no surface and no hydrogen of their own. A learned potential cooled each from a melt, at 10 K/ps from 1,900 to 700 K, at no pressure. 1 more of this film's cells was dropped for beginning to crystallise. r²SCAN relaxed the cells to zero pressure, though a cube keeps a shear stress of about 1 GPa, and aged them: it put a vacancy (neutral, and +2) or a proton at each O, or a hydride beside each metal atom, relaxed, undid that and relaxed again, and kept any form that was over 0.04 eV lower with no O–O or metal–metal bond. A wider search can still find lower ones. A sputtered or ALD film isn't made so, and its structure may differ.", "known_errors": "At 14 sites of seven such defects in two compositions, r²SCAN's search was repeated with about twice the starts and paths. Two, of F and Cl in an O's place, found lower starts and hadn't ended. Of the others' 14 lowest barriers, eight stayed within 0.05 eV, and six fell, by 3 to 23%, so a lower hop is often missed. Converged again in cells four times as large, in r²SCAN at the lower cutoff, 13 barriers moved by 0.06 eV (root mean square; 4% of their mean), and one of them by about 20%. Another, which moves 26 atoms, didn't converge there. At the same structures, 94 r²SCAN barriers, none of them O₂'s, differed in VASP by 0.05 eV (root mean square; 4% of their mean), and the oxide ion's by 9%. Against the RPA at the same structures, 131 barriers of F, Cl, N₂ and the oxide ion differed by 8% in r²SCAN, 4% in HSE06, 5% in DD-PBE0 and 14% in HISS (root mean squares, over their mean of 1.3 eV). But 31 of a peroxide were on average 5% under the RPA's in r²SCAN, and 28% over it in HSE06, 33% in DD-PBE0 and 55% in HISS. These defects' prefactors weren't tested, and nor was the harmonic approximation.", "lab_check": "We know of no measured barrier or rate that is surely this defect's, so these values are unchecked.", "cell": {"atoms": "In24 Zn48 O84", "side_Å": 12.61, "film's_density_g/cm³": 6.17}, "site": "cell 6, site 146, an O that was chosen at random, apart from its cell's others", "charges": [{"charge": "−2", "start": {"it_is": "an oxide ion", "its_anions": [{"atom": "O", "its_metals_(and_how_many_O_each_has)": "Zn at 1.93 Å (4 O), In at 2.12 Å (5 O), In at 2.21 Å (6 O)", "Bader_charge_e": -1.28}]}, "other_charges'_lowest_forms,_with_electrons_at_the_conduction_edge": {"0": {"away_Å": 3.0, "over_this_start,_with_that_move_but_no_barrier_eV": {"r²SCAN": 1.84, "HSE06": 2.13, "DD-PBE0": 2.74, "HISS": 2.94, "HSE06, relaxed": 2.17}}, "−1": {"away_Å": 0.2, "over_this_start,_with_that_move_but_no_barrier_eV": {"HSE06, relaxed": 1.4}}}, "search": "64 relaxations at neighbouring places, 50 NEBs and 50 saddles, some of which may be the same", "hops": [{"hop": "the spare oxide ion moves on", "the_spare's_place_moves,_whichever_O_takes_it,_by_Å": 4.09, "saddles_on_the_way": 3, "film's_change": {"furthest_move": "O by 1.94 Å", "move_over_0.5_Å": "7 O, 3 Zn and 1 In", "bonds_broken": "3 In–O and 2 Zn–O", "bonds_made": "2 In–O and 4 Zn–O"}, "saddle": {"its_unstable_mode_moves_most": "O", "moving_O's_metals": "Zn at 1.89 Å (4 O), In at 2.12 Å (6 O), In at 2.63 Å (7 O)", "atoms_within_3.5_Å_of_the_moving_O_xyz": "O 0.00 0.00 0.00; Zn 0.78 0.38 1.68; In 0.14 0.88 -1.93; In 2.28 -1.05 -0.76; O 2.29 1.03 -1.29; O 1.92 -1.41 1.54; O -1.56 -0.36 -2.46; O -0.38 2.78 -1.02; In -2.06 2.22 0.00; O 1.09 -0.91 -2.79; O -0.49 0.55 3.19; Zn -0.43 -2.07 -2.56; Zn 2.59 2.24 0.14; O 1.97 2.01 2.03", "imaginary_wavenumber_cm⁻¹": 165}, "end": {"it_is": "an oxide ion", "its_anions": [{"atom": "O", "its_metals_(and_how_many_O_each_has)": "Zn at 1.94 Å (4 O), Zn at 2.06 Å (5 O), Zn at 2.08 Å (5 O), Zn at 2.28 Å (6 O), In at 2.52 Å (6 O)", "Bader_charge_e": -1.31}]}, "end_over_the_start_eV": {"r²SCAN": 0.39, "HSE06": 0.39, "DD-PBE0": 0.39, "HISS": 0.39, "HSE06, relaxed": 0.38}, "barrier_eV": {"r²SCAN": 0.74, "HSE06": 0.78, "DD-PBE0": 0.78, "HISS": 0.82, "HSE06, relaxed": 0.78}, "barrier's_range_across_methods": {"eV": 0.08, "percent_of_their_mean": 11}, "zero-point_change_eV": -0.01, "rates": {"100 °C": {"prefactor_THz": 9.2, "log10_of_the_rate_per_second": {"r²SCAN": 3.0, "HSE06": 2.4, "DD-PBE0": 2.4, "HISS": 1.8, "HSE06, relaxed": 2.5}, "range_in_decades": 1.1}, "250 °C": {"prefactor_THz": 9.3, "log10_of_the_rate_per_second": {"r²SCAN": 5.8, "HSE06": 5.4, "DD-PBE0": 5.4, "HISS": 5.0, "HSE06, relaxed": 5.5}, "range_in_decades": 0.8}, "400 °C": {"prefactor_THz": 9.4, "log10_of_the_rate_per_second": {"r²SCAN": 7.4, "HSE06": 7.1, "DD-PBE0": 7.1, "HISS": 6.8, "HSE06, relaxed": 7.2}, "range_in_decades": 0.6}}}, {"hop": "the spare oxide ion moves on", "the_spare's_place_moves,_whichever_O_takes_it,_by_Å": 2.07, "saddles_on_the_way": 2, "film's_change": {"furthest_move": "O by 2.07 Å", "move_over_0.5_Å": "3 O, 3 Zn and 2 In", "bonds_broken": "3 In–O and 3 Zn–O", "bonds_made": "3 In–O and 4 Zn–O"}, "saddle": {"its_unstable_mode_moves_most": "O", "moving_O's_metals": "In at 2.11 Å (6 O), In at 2.18 Å (6 O)", "atoms_within_3.5_Å_of_the_moving_O_xyz": "O 0.00 0.00 0.00; In 2.05 -0.37 -0.36; In -0.03 1.52 -1.56; Zn -0.49 -1.24 -2.34; O 1.85 -0.73 1.92; Zn 0.97 0.94 2.44; In -1.48 -2.39 0.51; O -1.76 0.45 -2.23; O 2.09 1.74 -0.93; O 0.98 -0.05 -2.73; O -1.32 -1.77 2.50; O 2.23 -2.28 -1.01; O -1.03 -2.87 -1.47; Zn 0.66 -2.00 2.68; O -3.23 -1.08 0.45; O -0.46 3.37 -0.53", "imaginary_wavenumber_cm⁻¹": 107}, "end": {"it_is": "an oxide ion", "its_anions": [{"atom": "O", "its_metals_(and_how_many_O_each_has)": "Zn at 2.12 Å (5 O), In at 2.14 Å (5 O), In at 2.30 Å (6 O), In at 2.46 Å (6 O)", "Bader_charge_e": -1.3}]}, "end_over_the_start_eV": {"r²SCAN": 0.99, "HSE06": 1.02, "DD-PBE0": 1.02, "HISS": 1.06, "HSE06, relaxed": 1.02}, "barrier_eV": {"r²SCAN": 1.15, "HSE06": 1.17, "DD-PBE0": 1.17, "HISS": 1.21, "HSE06, relaxed": 1.17}, "barrier's_range_across_methods": {"eV": 0.06, "percent_of_their_mean": 5}, "zero-point_change_eV": -0.01, "rates": {"100 °C": {"prefactor_THz": 22.0, "log10_of_the_rate_per_second": {"r²SCAN": -2.2, "HSE06": -2.5, "DD-PBE0": -2.5, "HISS": -3.0, "HSE06, relaxed": -2.4}, "range_in_decades": 0.8}, "250 °C": {"prefactor_THz": 23.0, "log10_of_the_rate_per_second": {"r²SCAN": 2.3, "HSE06": 2.1, "DD-PBE0": 2.1, "HISS": 1.7, "HSE06, relaxed": 2.1}, "range_in_decades": 0.6}, "400 °C": {"prefactor_THz": 23.0, "log10_of_the_rate_per_second": {"r²SCAN": 4.8, "HSE06": 4.6, "DD-PBE0": 4.6, "HISS": 4.3, "HSE06, relaxed": 4.6}, "range_in_decades": 0.5}}}], "barriers_of_the_other_hops_that_were_found,_in_r²SCAN_at_the_lower_cutoff_eV": [1.4, 1.52, 1.55, 1.82, 2.0], "notes": ["While its hops were searched, it settled 0.60 eV under the first search's lowest form, in r²SCAN, and they start from there."]}, {"charge": "0", "start": {"it_is": "a peroxide ion", "bonds": ["O–O at 1.527 Å"], "its_anions": [{"atom": "O", "its_metals_(and_how_many_O_each_has)": "In at 2.23 Å (6 O), In at 2.32 Å (6 O)", "Bader_charge_e": -0.7}, {"atom": "O", "its_metals_(and_how_many_O_each_has)": "In at 2.19 Å (6 O), In at 2.29 Å (5 O), In at 2.41 Å (6 O)", "Bader_charge_e": -0.76}]}, "other_charges'_lowest_forms,_with_electrons_at_the_conduction_edge": {"−1": {"away_Å": 3.1, "over_this_start,_with_that_move_but_no_barrier_eV": {"HSE06, relaxed": -0.77}}, "−2": {"away_Å": 3.0, "over_this_start,_with_that_move_but_no_barrier_eV": {"r²SCAN": -1.84, "HSE06": -2.13, "DD-PBE0": -2.74, "HISS": -2.94, "HSE06, relaxed": -2.17}}}, "search": "36 relaxations at neighbouring places, 13 NEBs and 15 saddles, some of which may be the same", "hops": [{"hop": "the O–O bond passes to another pair of O", "saddles_on_the_way": 1, "film's_change": {"furthest_move": "O by 0.86 Å", "move_over_0.5_Å": "4 O and 1 Zn", "bonds_broken": "3 Zn–O", "bonds_made": "3 Zn–O"}, "saddle": {"its_unstable_mode_moves_most": "O", "bonds": ["O–O at 2.027 Å", "O–O at 2.006 Å"], "its_anions": [{"atom": "O", "its_metals_(and_how_many_O_each_has)": "In at 2.13 Å (5 O), In at 2.24 Å (6 O), Zn at 2.24 Å (5 O), Zn at 2.31 Å (4 O)", "Bader_charge_e": -1.07}, {"atom": "O", "its_metals_(and_how_many_O_each_has)": "In at 2.21 Å (6 O), In at 2.45 Å (6 O)", "Bader_charge_e": -0.69}, {"atom": "O", "its_metals_(and_how_many_O_each_has)": "In at 2.11 Å (6 O), In at 2.24 Å (5 O), In at 2.27 Å (6 O)", "Bader_charge_e": -1.03}], "moving_O's_metals": "In at 2.21 Å (6 O), In at 2.45 Å (6 O)", "atoms_within_3.5_Å_of_the_moving_O_xyz": "O 0.00 0.00 0.00; O -0.23 -1.90 -0.62; O -0.17 1.92 0.62; In 0.75 -0.75 1.94; In -0.53 -0.66 -2.30; O -1.34 -1.20 2.13; In -1.79 1.04 1.89; In 0.61 2.48 -1.28; O -2.84 0.41 0.19; O -0.84 1.46 -2.41; In -2.32 -1.81 0.27; O 1.53 -0.37 -2.71; O 2.31 0.66 2.13; Zn -2.43 1.72 -1.27; O 1.68 -2.52 1.29; O -0.12 1.02 3.22", "imaginary_wavenumber_cm⁻¹": 338}, "end": {"it_is": "a peroxide ion", "bonds": ["O–O at 1.509 Å"], "its_anions": [{"atom": "O", "its_metals_(and_how_many_O_each_has)": "In at 2.15 Å (5 O), In at 2.28 Å (6 O)", "Bader_charge_e": -0.76}, {"atom": "O", "its_metals_(and_how_many_O_each_has)": "In at 2.21 Å (6 O), In at 2.51 Å (6 O)", "Bader_charge_e": -0.7}]}, "end_over_the_start_eV": {"r²SCAN": -0.04, "HSE06": 0.02, "DD-PBE0": 0.02, "HISS": 0.05, "HSE06, relaxed": -0.04}, "barrier_eV": {"r²SCAN": 0.71, "HSE06": 1.16, "DD-PBE0": 1.18, "HISS": 1.53, "HSE06, relaxed": 1.15}, "barrier's_range_across_methods": {"eV": 0.82, "percent_of_their_mean": 71}, "zero-point_change_eV": -0.06, "rates": {"100 °C": {"prefactor_THz": 59.0, "log10_of_the_rate_per_second": {"r²SCAN": 4.2, "HSE06": -2.0, "DD-PBE0": -2.1, "HISS": -6.9, "HSE06, relaxed": -1.8}, "range_in_decades": 11.1}, "250 °C": {"prefactor_THz": 44.0, "log10_of_the_rate_per_second": {"r²SCAN": 6.8, "HSE06": 2.4, "DD-PBE0": 2.3, "HISS": -1.1, "HSE06, relaxed": 2.5}, "range_in_decades": 7.9}, "400 °C": {"prefactor_THz": 39.0, "log10_of_the_rate_per_second": {"r²SCAN": 8.3, "HSE06": 4.9, "DD-PBE0": 4.8, "HISS": 2.1, "HSE06, relaxed": 5.0}, "range_in_decades": 6.1}}}], "barriers_of_the_other_hops_that_were_found,_in_r²SCAN_at_the_lower_cutoff_eV": [1.26, 1.48], "notes": ["r²SCAN's search also met a minimum 0.28 eV under the start, with the defect 2.4 Å away and 2 of the atoms moved by over 0.5 Å.", "In r²SCAN, HSE06, DD-PBE0, HISS and relaxed HSE06, another charge's lowest form lies under the top of every hop that was found, so it may sooner change its charge in a film that has free electrons. Doing so in place may take more."]}], "note_on_the_runs": "A run of rough relaxations has up to four, with the time of all and the steps of the longest.", "run_times": ["rough r²SCAN relaxations of a search, in our DFT code, 27 runs (157 atoms): 227 to 2,754 s each on 4 vCPUs (AMD EPYC, AMD EPYC 9755, Intel Xeon).", "rough r²SCAN bands, with their saddles and descents, in our DFT code, 63 runs (157 atoms): 161 to 6,222 s each on 4 vCPUs (AMD EPYC, AMD EPYC 9755, Intel Xeon).", "r²SCAN saddle search and single point, in our DFT code, 3 runs (157 atoms): 240 to 500 s each on 8 vCPUs (AMD EPYC 9755, Intel Xeon).", "single points in HSE06, DD-PBE0, HISS, with the search for lower states, in our DFT code, 6 runs (157 atoms): 36 to 59 s each on one H100.", "HSE06 saddle search and single point, in our DFT code, 3 runs (157 atoms): 27 to 33 s each on one H100.", "r²SCAN relaxation and single point, in our DFT code, 3 runs (157 atoms): 198 to 309 s each on 8 vCPUs (AMD EPYC 9755, Intel Xeon).", "HSE06 relaxation and single point, in our DFT code, 3 runs (157 atoms): 26 to 42 s each on one H100.", "the whole cell's rough r²SCAN force constants, by finite differences, in our DFT code, 6 runs (157 atoms): 147 to 178 s each on one H100.", "single points in r²SCAN, HSE06, DD-PBE0, HISS, with the search for lower states, in our DFT code, 2 runs (157 atoms): 51 to 54 s each on one H100."]}